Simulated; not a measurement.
{"property": "wetting of a surface by a metal: the energies of its first pseudomorphic layers", "metal": "Re", "substrate": "Pt(111)", "series": ["Whole layers on Pt(111), by the metal", "Whole layers of Re, by the substrate"], "slab": "The slab was cut from the bulk crystal, and its lowest 2 atoms are held. Its cell has 8 atoms.", "method": "Plane-wave PAW DFT, with a dipole correction, a 17×17 k-mesh and 0.15 eV of Gaussian smearing, from which the energies are extrapolated to none. r²SCAN+rVV10 (cutoff 570 eV) chose the structures. PBEsol (420 eV), rev-vdW-DF2 (420 eV) and RPBE (420 eV) relaxed those again wherever they give a value, with no wider search. Each of these has its own lattice constant. In the DFT code each final energy had a search for lower electronic states with collinear spins, which doesn't try every magnetic order. There is no spin–orbit, zero-point or thermal term, and no vibrations were calculated. The free atom is in each method's lowest state, which needn't be the real atom's.", "search": "Each layer has one atom in the face's smallest cell. It was relaxed from each deep hollow of the best stack so far. Each method then relaxed the best again from a shifted start with no symmetry, while the other places may be saddles. The buried layer began as the first, with its atom and the substrate's top one swapped. The face's smallest cell allows nothing with a longer period, such as a slightly denser or looser layer, a dislocation, a ripple, or an alloy or antiferromagnetic order within a layer, any of which could lie lower. The clean face is unreconstructed too, which favours wetting where the real one reconstructs.", "definitions": "A layer's energy is the best stack's with it less the best without it, for each atom, over the unstrained bulk metal. If the first is negative, a whole layer is lower than large islands on this bare surface, so the metal wets it in equilibrium. If it's positive, this pseudomorphic layer alone doesn't wet.", "known_errors": "This method missed our own mark against measurements. In r²SCAN+rVV10 the first layer's sign gave the observed growth in 29 of 35 pairs, and wrongly said 'wets' in 1 and 'does not wet' in 5, while guessing that metals alone are wetted gets 29. Most of the latter misses are cobalt's. Real growth needn't be in equilibrium, and no nitride or carbide was among those pairs. On twelve of their own faces, metals' layers, which should be zero, were within 0.04 eV of it (about 1% of their cohesive energies). The smallest cell can hold a layer that isn't stable. Growing a stack layer by layer can miss a lower one. ", "doubts": ["Some of these results are doubtful; see the notes after them."], "layers'_energies_over_the_bulk_metal_eV": {"layer 1": {"r²SCAN+rVV10": 0.57, "PBEsol": 0.55, "rev-vdW-DF2": 0.57, "RPBE": 0.63}, "layer 2": {"r²SCAN+rVV10": -0.42, "PBEsol": -0.38, "rev-vdW-DF2": -0.4, "RPBE": -0.4}, "layer 3": {"r²SCAN+rVV10": 0.09, "PBEsol": 0.08, "rev-vdW-DF2": 0.1, "RPBE": 0.1}}, "agreement_on_the_sign": {"layer 1": "all 4 methods agree", "layer 2": "all 4 methods agree", "layer 3": "all 4 methods agree"}, "first_layer's_change_of_the_surface_energy_J_per_m2": {"r²SCAN+rVV10": 1.37, "PBEsol": 1.32, "rev-vdW-DF2": 1.35, "RPBE": 1.47}, "first_layer's_binding_against_free_atoms_eV": {"r²SCAN+rVV10": 7.39, "PBEsol": 8.24, "rev-vdW-DF2": 7.51, "RPBE": 6.41}, "first_layer_buried_under_the_substrate's_top_layer_over_lying_on_it_eV": {"r²SCAN+rVV10": -0.89, "PBEsol": -0.9, "rev-vdW-DF2": -0.89, "RPBE": -0.93}, "free_atom's_unpaired_electrons": {"r²SCAN+rVV10": 5.0, "PBEsol": 5.0, "rev-vdW-DF2": 5.0, "RPBE": 5.0}, "bulk_metal_cohesive_energy_eV": {"r²SCAN+rVV10": 7.96, "PBEsol": 8.79, "rev-vdW-DF2": 8.08, "RPBE": 7.04}, "in_r²SCAN+rVV10": {"surface_cell_ang": [[2.776, 0.0], [1.388, 2.404]], "bulk_metal": "hcp, with a = 2.752 Å and c = 4.453 Å", "principal_strains_of_the_layers_percent": {"against its own hcp (0001)": [0.9, 0.9]}, "clean_slab": {"work_function_eV": 5.82}, "with 1 layer": {"neighbours_beneath_from_the_first_layer_up": ["3 Pt at 2.65 Å, and straight above Pt at a depth of 6.72 Å"], "top_layer's_other_places_over_this_one_eV": {"3 Pt at 2.66 Å, and straight above Pt at a depth of 4.45 Å": 0.1}, "bader_charges_from_the_first_layer_up_e": [0.25], "Hirshfeld_moments_from_the_first_layer_up_muB": [0.0], "top_layer's_d_band_centre_within_-10_to_8_eV_of_the_Fermi_level_eV": -0.99, "work_function_eV": 5.67, "atoms_ang": ["Pt 1.388 0.801 2.000", "Pt 2.776 1.603 4.266", "Pt 0.000 0.000 6.521", "Pt 1.389 0.802 8.779", "Pt 2.777 1.603 11.046", "Pt 0.001 0.001 13.325", "Pt 1.389 0.802 15.617", "Pt 2.777 1.604 17.938", "Re 4.165 2.405 20.047"]}, "with 2 layers": {"neighbours_beneath_from_the_first_layer_up": ["3 Pt at 2.73 Å, and straight above Pt at a depth of 6.82 Å", "3 Re at 2.60 Å, and straight above Pt at a depth of 4.25 Å"], "top_layer's_other_places_over_this_one_eV": {"3 Re at 2.62 Å, and straight above Pt at a depth of 6.65 Å": 0.2}, "bader_charges_from_the_first_layer_up_e": [0.34, -0.06], "Hirshfeld_moments_from_the_first_layer_up_muB": [0.0, 0.0], "top_layer's_d_band_centre_within_-10_to_8_eV_of_the_Fermi_level_eV": -0.46, "work_function_eV": 5.04, "atoms_ang": ["Pt 1.388 0.801 2.000", "Pt 2.776 1.603 4.266", "Pt -0.001 0.001 6.521", "Pt 1.386 0.803 8.779", "Pt 2.774 1.606 11.042", "Pt -0.002 0.004 13.315", "Pt 1.386 0.807 15.602", "Pt 2.774 1.610 17.928", "Re 4.162 2.412 20.135", "Re 6.938 4.015 22.182"]}, "with 3 layers": {"neighbours_beneath_from_the_first_layer_up": ["3 Pt at 2.68 Å, and straight above Pt at a depth of 6.76 Å", "3 Re at 2.75 Å, and straight above Pt at a depth of 4.38 Å", "3 Re at 2.65 Å, and straight above Re at a depth of 4.34 Å"], "top_layer's_other_places_over_this_one_eV": {"3 Re at 2.66 Å, and straight above Pt at a depth of 8.82 Å": 0.01}, "bader_charges_from_the_first_layer_up_e": [0.26, 0.1, -0.08], "Hirshfeld_moments_from_the_first_layer_up_muB": [0.0, 0.0, 0.0], "top_layer's_d_band_centre_within_-10_to_8_eV_of_the_Fermi_level_eV": -0.56, "work_function_eV": 5.12, "atoms_ang": ["Pt 1.388 0.801 2.000", "Pt 2.776 1.603 4.266", "Pt 0.001 -0.001 6.521", "Pt 1.391 0.799 8.778", "Pt 2.780 1.599 11.045", "Pt 0.005 -0.005 13.322", "Pt 1.392 0.796 15.612", "Pt 2.780 1.597 17.937", "Re 4.168 2.398 20.080", "Re 6.943 4.001 22.316", "Re 8.331 4.802 24.420"]}, "with the buried layer": {"top_atoms_ang": ["Pt 0.005 0.010 13.344", "Pt 1.394 0.813 15.676", "Re 2.782 1.614 17.790", "Pt 5.558 3.217 19.958"]}}, "notes_on_the_results": {"doubts": ["The clean slab is magnetic in r²SCAN+rVV10, which may be an artefact, and the energies there include whatever of that magnetism the metal quenches."]}, "run_times": ["r²SCAN+rVV10 relaxation of a bulk metal in the DFT code, 2 runs (1 to 2 atoms): 10 to 18 s each on 8 vCPUs (AMD EPYC).", "r²SCAN+rVV10 relaxation of a clean slab (8 atoms): 158 s on 16 vCPUs (AMD EPYC).", "r²SCAN+rVV10 relaxation of whole layers, with the search for lower states, in the DFT code, 8 runs (9 to 11 atoms): 369 to 832 s each on 8 vCPUs (AMD EPYC).", "r²SCAN+rVV10 relaxation of whole layers from a shifted start, with no symmetry, in the DFT code, 4 runs (9 to 11 atoms): 124 to 267 s each on 8 vCPUs (AMD EPYC).", "PBEsol relaxation of a bulk metal in the DFT code, 2 runs (1 to 2 atoms): 7 to 9 s each on 8 vCPUs (AMD EPYC).", "PBEsol relaxation of a clean slab (8 atoms): 5 s on 16 vCPUs (AMD EPYC).", "PBEsol relaxation of whole layers, with the search for lower states, in the DFT code, 4 runs (9 to 11 atoms): 118 to 181 s each on 8 vCPUs (AMD EPYC).", "PBEsol relaxation of whole layers from a shifted start, with no symmetry, in the DFT code, 4 runs (9 to 11 atoms): 53 to 136 s each on 8 vCPUs (AMD EPYC).", "rev-vdW-DF2 relaxation of a bulk metal in the DFT code, 2 runs (1 to 2 atoms): 9 to 11 s each on 8 vCPUs (AMD EPYC).", "rev-vdW-DF2 relaxation of a clean slab (8 atoms): 6 s on 16 vCPUs (AMD EPYC).", "rev-vdW-DF2 relaxation of whole layers, with the search for lower states, in the DFT code, 4 runs (9 to 11 atoms): 129 to 317 s each on 8 vCPUs (AMD EPYC).", "rev-vdW-DF2 relaxation of whole layers from a shifted start, with no symmetry, in the DFT code, 4 runs (9 to 11 atoms): 51 to 123 s each on 8 vCPUs (AMD EPYC).", "RPBE relaxation of a bulk metal in the DFT code, 2 runs (1 to 2 atoms): 8 s each on 8 vCPUs (AMD EPYC).", "RPBE relaxation of a clean slab (8 atoms): 6 s on 16 vCPUs (AMD EPYC).", "RPBE relaxation of whole layers, with the search for lower states, in the DFT code, 4 runs (9 to 11 atoms): 131 to 212 s each on 8 vCPUs (AMD EPYC).", "RPBE relaxation of whole layers from a shifted start, with no symmetry, in the DFT code, 4 runs (9 to 11 atoms): 42 to 129 s each on 8 vCPUs (AMD EPYC).", "r²SCAN+rVV10 single point of a clean slab, with the search for lower states, in the DFT code (8 atoms): 169 s on 16 vCPUs (AMD EPYC).", "r²SCAN+rVV10 states of a free atom in the DFT code (1 atoms): 43 s on 8 vCPUs (AMD EPYC).", "PBEsol single point of a clean slab, with the search for lower states, in the DFT code (8 atoms): 36 s on 16 vCPUs (AMD EPYC).", "PBEsol states of a free atom in the DFT code (1 atoms): 11 s on 8 vCPUs (AMD EPYC).", "rev-vdW-DF2 single point of a clean slab, with the search for lower states, in the DFT code (8 atoms): 40 s on 16 vCPUs (AMD EPYC).", "rev-vdW-DF2 states of a free atom in the DFT code (1 atoms): 17 s on 8 vCPUs (AMD EPYC).", "RPBE single point of a clean slab, with the search for lower states, in the DFT code (8 atoms): 42 s on 16 vCPUs (AMD EPYC).", "RPBE states of a free atom in the DFT code (1 atoms): 10 s on 8 vCPUs (AMD EPYC)."]}